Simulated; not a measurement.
{"formula": "Hg2As2O7", "space_group": "P-1", "property": "Bader charges", "method": {"name": "r²SCAN, with Bader's analysis of the density", "program": "our DFT code", "known_error": "In our tests on over 100 crystals, our DFT code's and VASP's mean charges of an element differed by 0.01 e in the median, and by about 0.3 e at most, in perchlorates, where our DFT code's match a calculation with all the electrons."}, "notes": ["Sites are numbered by element in the order of the structure's list, and are given only where an element's atoms differ by 0.05 e or more.", "A Bader charge is not an oxidation state: in a salt it's usually smaller, and in an alloy it also counts how the atoms share the space.", "Our own script averages the atoms' charges, and gives any maximum of the density on a bond between two like atoms of a non-metal or metalloid to those atoms.", "The values leave out spin–orbit coupling.", "The remaining notes are on the crystal's structure and ground state.", "The gap in r²SCAN is typically 20 to 30% too narrow, by our tests."], "structure": {"cell": {"a": 7.06, "b": 6.897, "c": 7.18, "alpha": 80.51, "beta": 66.24, "gamma": 80.71}, "sites": [["Hg", "2i", 0.1154, 0.162, 0.2515], ["Hg", "2i", 0.2862, 0.3452, 0.6486], ["As", "2i", 0.2251, 0.6529, 0.2522], ["As", "2i", 0.3626, 0.8774, 0.8042], ["O", "2i", 0.0562, 0.8403, 0.3636], ["O", "2i", 0.0856, 0.4975, 0.2174], ["O", "2i", 0.2158, 0.7474, 0.753], ["O", "2i", 0.2419, 0.1029, 0.8847], ["O", "2i", 0.3849, 0.5435, 0.3696], ["O", "2i", 0.4084, 0.7505, 0.0219], ["O", "2i", 0.3927, 0.1057, 0.3641]], "relaxed_in": "r²SCAN", "starting_structure": "a guess, made by putting other elements into another crystal's structure, and relaxing or resizing it with learned potentials"}, "values": {"mean_charges_e": {"Hg": 1.22, "As": 2.79, "O": -1.15}, "charges_of_unlike_sites_e": {"O1": -1.15, "O2": -1.14, "O3": -1.14, "O4": -1.11, "O5": -1.13, "O6": -1.22, "O7": -1.14}, "mean_basin_volumes_Å3": {"Hg": 18.9, "As": 7.9, "O": 14.8}}, "ground_state": {"method": "r²SCAN", "program": "our DFT code", "energy_above_hull_meV_per_atom": 27, "magnetic_order": "none"}, "run_times": {"this_property": ["Our DFT code, r²SCAN single point with Bader charges (22 atoms, 140 k-points): 26 s on 16 vCPUs (Intel Xeon)."]}}